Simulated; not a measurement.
{"formula": "Y3AgSnSe7", "space_group": "P6_3", "property": "Bader charges", "method": {"name": "r²SCAN, with Bader's analysis of the density", "program": "our DFT code", "known_error": "In our tests on over 100 crystals, our DFT code's and VASP's mean charges of an element differed by 0.01 e in the median, and by about 0.3 e at most, in perchlorates, where our DFT code's match a calculation with all the electrons."}, "notes": ["Sites are numbered by element in the order of the structure's list, and are given only where an element's atoms differ by 0.05 e or more.", "A Bader charge is not an oxidation state: in a salt it's usually smaller, and in an alloy it also counts how the atoms share the space.", "Our own script averages the atoms' charges, and gives any maximum of the density on a bond between two like atoms of a non-metal or metalloid to those atoms.", "The values leave out spin–orbit coupling.", "The remaining notes are on the crystal's structure and ground state.", "r²SCAN puts Cu's and Ag's filled d levels too high, so such a compound's gap is typically 0.6 to 1.1 eV too narrow, and can close."], "caution": "The crystal's structure or ground state is in some doubt; see the notes after the results.", "structure": {"cell": {"a": 10.281, "c": 6.489}, "sites": [["Ag", "2a", 0, 0, 0], ["Y", "6c", 0.1537, 0.3606, 0.2965], ["Sn", "2b", "1/3", "2/3", 0.7281], ["Se", "2b", "1/3", "2/3", 0.1178], ["Se", "6c", 0.0821, 0.561, 0.5451], ["Se", "6c", 0.124, 0.2747, 0.874]], "relaxed_in": "r²SCAN", "starting_structure": "a guess, made by putting other elements into another crystal's structure, and relaxing or resizing it with learned potentials"}, "values": {"mean_charges_e": {"Ag": 0.19, "Y": 1.99, "Sn": 1.29, "Se": -1.06}, "charges_of_unlike_sites_e": {"Se1": -1.0, "Se2": -0.99, "Se3": -1.15}, "mean_basin_volumes_Å3": {"Ag": 19.4, "Y": 15.9, "Sn": 18.4, "Se": 30.2}}, "ground_state": {"method": "r²SCAN", "program": "our DFT code", "energy_above_hull_meV_per_atom": 46, "magnetic_order": "none"}, "notes_on_the_results": {"notes": ["The remaining notes are on the crystal's structure and ground state.", "The crystal's relaxation moved far from the starting structure."]}, "run_times": {"this_property": ["Our DFT code, r²SCAN single point with Bader charges (24 atoms, 96 k-points): 37 s on 16 vCPUs (Intel Xeon)."]}}